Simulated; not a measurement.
{"series": "Wet etching by HO₂⁻, as an oxidant, with 2 further water molecules: Si(SiH₃)–SiH₃, with H or OH on the centre", "what_changes": "the number of OH groups on the centre", "about": "These values are gathered from the members' own records, and the series may have further members that aren't given here. A pair of members is compared in the methods that have both. The methods disagree on it if two put it in opposite orders, each by more than any stated margin, and it's otherwise too close to tell if one is within that margin. Signs are counted likewise. A percentage is null where the mean size is within the margin. Agreement between methods doesn't show that they're right.", "quantities": [{"quantity": "the free-energy barrier at 25 °C, in kJ/mol, as the largest rise from the separate reactants, their complex or an intermediate", "methods_and_checks": ["Each cluster is a free molecule, whose name gives the bond that breaks after a dash, or as atoms 1 and 2 of its SMILES, and one step's rate isn't a film's etch rate. The functionals' values are def2-TZVPD single points by PySCF 2.15.1, in SMD water unless another continuum is named, on B3LYP-D4's structures, which a learned potential proposed, and with B3LYP-D4's vibrations. Any CCSD(T) is Psi4 1.11's DLPNO, with MP2's correction to the basis limit and ωB97M-V's solvation. The separate reactants are the cluster alone, and the etchant with its waters, each at 1 mol/L but for water, which is pure. Every method's barrier is along the path whose top is the lowest found by ωB97M-V, though it may start from a minimum beside that path, and every method's highest free energy is on that same path, which needn't be the lowest by the other methods. These calculations missed their check against measurements. ωB97M-V's barriers are 13 kJ/mol (17%) off on average for molecules in water, and order 49 of 53 clearly different pairs rightly, but its differences are about as far off as the measured ones are large. Against films' etch rates it's 27 kJ/mol (30%) off for Si, Ge and their compounds, and 44 (54%) too low for metals' oxides. It orders only 24 of 35 clear pairs of films rightly, and wrongly makes nitride faster than silica in dilute HF, and Ge slower than Si in H₂O₂.", "In our oxidations by peroxides, ωB97M-V is on average 14 kJ/mol (about 12% of the barrier) above CCSD(T) at 100 highest saddles whose O–O is over 1.7 Å, by up to 49, but on average level with it at 292 shorter ones. So a barrier with a long O–O is probably too high, and its choice between two mechanisms with unlike O–O lengths is unreliable.", "The products' complex is the lowest oxidised form that was found, which may lie further steps beyond the last saddle."], "members": [{"member": "SiH₂(SiH₃)–SiH₃", "note": "Oxidation in several steps. Its record lists a doubt.", "ωB97M-V": 57.7, "PBE0-D3(BJ)": 51.3, "r²SCAN-D4": 32.4, "LC-ωPBE-D3(BJ)": 86.5, "CCSD(T)": 49.3, "ωB97M-V in C-PCM": 46.5}, {"member": "Si(SiH₃)(OH)₂–SiH₃", "note": "Oxidation in several steps.", "ωB97M-V": 17.9, "PBE0-D3(BJ)": 29.2, "r²SCAN-D4": 26.5, "LC-ωPBE-D3(BJ)": 36.7, "CCSD(T)": 21.8, "ωB97M-V in C-PCM": 22.9}], "agreement": {"margin": 4.0, "all methods": {"on_each_member's_sign": {"agree": 2, "disagree": 0}, "on_each_pair's_order": {"agree": 1, "disagree": 0}}, "PBE0-D3(BJ) against ωB97M-V": {"on_each_member's_sign": {"agree": 2, "disagree": 0}, "on_each_pair's_order": {"agree": 1, "disagree": 0}, "mean_difference": 2.45, "mean_absolute_difference_as_percent_of_the_mean_size": 23.4, "mean_absolute_difference_in_changes_between_members_as_percent_of_their_mean_size": 44.5}, "r²SCAN-D4 against ωB97M-V": {"on_each_member's_sign": {"agree": 2, "disagree": 0}, "on_each_pair's_order": {"agree": 1, "disagree": 0}, "mean_difference": -8.35, "mean_absolute_difference_as_percent_of_the_mean_size": 44.8, "mean_absolute_difference_in_changes_between_members_as_percent_of_their_mean_size": 85.2}, "LC-ωPBE-D3(BJ) against ωB97M-V": {"on_each_member's_sign": {"agree": 2, "disagree": 0}, "on_each_pair's_order": {"agree": 1, "disagree": 0}, "mean_difference": 23.8, "mean_absolute_difference_as_percent_of_the_mean_size": 63.0, "mean_absolute_difference_in_changes_between_members_as_percent_of_their_mean_size": 25.1}, "CCSD(T) against ωB97M-V": {"on_each_member's_sign": {"agree": 2, "disagree": 0}, "on_each_pair's_order": {"agree": 1, "disagree": 0}, "mean_difference": -2.25, "mean_absolute_difference_as_percent_of_the_mean_size": 16.3, "mean_absolute_difference_in_changes_between_members_as_percent_of_their_mean_size": 30.9}, "ωB97M-V in C-PCM against ωB97M-V": {"on_each_member's_sign": {"agree": 2, "disagree": 0}, "on_each_pair's_order": {"agree": 1, "disagree": 0}, "mean_difference": -3.1, "mean_absolute_difference_as_percent_of_the_mean_size": 21.4, "mean_absolute_difference_in_changes_between_members_as_percent_of_their_mean_size": 40.7}}}, {"quantity": "the path's highest free energy above the separate reactants at 25 °C, in kJ/mol", "methods_and_checks": ["Each cluster is a free molecule, whose name gives the bond that breaks after a dash, or as atoms 1 and 2 of its SMILES, and one step's rate isn't a film's etch rate. The functionals' values are def2-TZVPD single points by PySCF 2.15.1, in SMD water unless another continuum is named, on B3LYP-D4's structures, which a learned potential proposed, and with B3LYP-D4's vibrations. Any CCSD(T) is Psi4 1.11's DLPNO, with MP2's correction to the basis limit and ωB97M-V's solvation. The separate reactants are the cluster alone, and the etchant with its waters, each at 1 mol/L but for water, which is pure. Every method's barrier is along the path whose top is the lowest found by ωB97M-V, though it may start from a minimum beside that path, and every method's highest free energy is on that same path, which needn't be the lowest by the other methods. These calculations missed their check against measurements. ωB97M-V's barriers are 13 kJ/mol (17%) off on average for molecules in water, and order 49 of 53 clearly different pairs rightly, but its differences are about as far off as the measured ones are large. Against films' etch rates it's 27 kJ/mol (30%) off for Si, Ge and their compounds, and 44 (54%) too low for metals' oxides. It orders only 24 of 35 clear pairs of films rightly, and wrongly makes nitride faster than silica in dilute HF, and Ge slower than Si in H₂O₂.", "In our oxidations by peroxides, ωB97M-V is on average 14 kJ/mol (about 12% of the barrier) above CCSD(T) at 100 highest saddles whose O–O is over 1.7 Å, by up to 49, but on average level with it at 292 shorter ones. So a barrier with a long O–O is probably too high, and its choice between two mechanisms with unlike O–O lengths is unreliable.", "The products' complex is the lowest oxidised form that was found, which may lie further steps beyond the last saddle."], "members": [{"member": "SiH₂(SiH₃)–SiH₃", "ωB97M-V": 57.7, "PBE0-D3(BJ)": 51.3, "r²SCAN-D4": 32.4, "LC-ωPBE-D3(BJ)": 86.5, "CCSD(T)": 49.3, "ωB97M-V in C-PCM": 46.5}, {"member": "Si(SiH₃)(OH)₂–SiH₃", "ωB97M-V": 14.4, "PBE0-D3(BJ)": 20.6, "r²SCAN-D4": 12.3, "LC-ωPBE-D3(BJ)": 36.7, "CCSD(T)": 18.1, "ωB97M-V in C-PCM": 8.7}], "agreement": {"margin": 4.0, "all methods": {"on_each_member's_sign": {"agree": 2, "disagree": 0}, "on_each_pair's_order": {"agree": 1, "disagree": 0}}, "PBE0-D3(BJ) against ωB97M-V": {"on_each_member's_sign": {"agree": 2, "disagree": 0}, "on_each_pair's_order": {"agree": 1, "disagree": 0}, "mean_difference": -0.1, "mean_absolute_difference_as_percent_of_the_mean_size": 17.5, "mean_absolute_difference_in_changes_between_members_as_percent_of_their_mean_size": 29.1}, "r²SCAN-D4 against ωB97M-V": {"on_each_member's_sign": {"agree": 2, "disagree": 0}, "on_each_pair's_order": {"agree": 1, "disagree": 0}, "mean_difference": -13.7, "mean_absolute_difference_as_percent_of_the_mean_size": 38.0, "mean_absolute_difference_in_changes_between_members_as_percent_of_their_mean_size": 53.6}, "LC-ωPBE-D3(BJ) against ωB97M-V": {"on_each_member's_sign": {"agree": 2, "disagree": 0}, "on_each_pair's_order": {"agree": 1, "disagree": 0}, "mean_difference": 25.6, "mean_absolute_difference_as_percent_of_the_mean_size": 70.9, "mean_absolute_difference_in_changes_between_members_as_percent_of_their_mean_size": 15.0}, "CCSD(T) against ωB97M-V": {"on_each_member's_sign": {"agree": 2, "disagree": 0}, "on_each_pair's_order": {"agree": 1, "disagree": 0}, "mean_difference": -2.35, "mean_absolute_difference_as_percent_of_the_mean_size": 16.8, "mean_absolute_difference_in_changes_between_members_as_percent_of_their_mean_size": 27.9}, "ωB97M-V in C-PCM against ωB97M-V": {"on_each_member's_sign": {"agree": 2, "disagree": 0}, "on_each_pair's_order": {"agree": 1, "disagree": 0}, "mean_difference": -8.45, "mean_absolute_difference_as_percent_of_the_mean_size": 23.4, "mean_absolute_difference_in_changes_between_members_as_percent_of_their_mean_size": 12.7}}}]}